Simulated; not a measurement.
{"series": "Adsorption of CFx on fluorinated monoclinic HfO₂(-111), with 18.3 F per nm²", "what_changes": "the number of F", "about": "These values are gathered from the members' own records, and the series may have further members that aren't given here. A pair of members is compared in the methods that have both. The methods disagree on it if two put it in opposite orders, each by more than any stated margin, and it's otherwise too close to tell if one is within that margin. Signs are counted likewise. A percentage is null where the mean size is within the margin. Agreement between methods doesn't show that they're right.", "quantities": [{"quantity": "adsorption energy, in eV", "methods_and_checks": ["Plane-wave PAW DFT, with one adsorbate in a periodic slab's cell. A learned potential proposed the poses, r²SCAN+rVV10 relaxed the best, and the other functionals took its lowest structure, which they relaxed again on metals and left as it was elsewhere, so another form may be lower in them. Each value is for the lowest structure found in which the adsorbate stays whole, counted from the clean slab and the free adsorbate, and is negative for binding. A member that reacted in every start, or in effect in its lowest structure, is missing. Reactions weren't searched for and no barrier was calculated, so a member with no remark on a lower product may be only metastable too. Members can also differ in their cell, as each one's coverage shows, and unlike surfaces in their slab's thickness and in how fully they're ended."], "members": [{"member": "CF", "note": "0.8 per nm²; C bonded to the surface's Hf at 2.19 Å, with 1 Hf–F bond of the slab opened; counted from a metastable form of the clean slab; the search also met a lower product of a reaction, at -1.27 eV in r²SCAN+rVV10; its class is unchecked against measurements", "r²SCAN+rVV10": -1.24, "rev-vdW-DF2": -1.13, "RPBE-D3": -0.83, "HSE06-D3": -1.17, "ωB97M-V": -0.94}, {"member": "CF2", "note": "0.8 per nm²; C bonded to the surface's Hf at 2.49 Å; counted from a metastable form of the clean slab; its class is unchecked against measurements", "r²SCAN+rVV10": -1.03, "rev-vdW-DF2": -0.79, "RPBE-D3": -0.49, "HSE06-D3": -0.88, "ωB97M-V": -0.91}, {"member": "CF3", "note": "0.8 per nm²; no bond to the surface; counted from a metastable form of the clean slab; its class is unchecked against measurements", "r²SCAN+rVV10": -0.32, "rev-vdW-DF2": -0.17, "RPBE-D3": -0.07, "HSE06-D3": -0.21, "ωB97M-V": -0.29}, {"member": "CF4", "note": "0.8 per nm²; no bond to the surface; counted from a metastable form of the clean slab; its class is unchecked against measurements", "r²SCAN+rVV10": -0.31, "rev-vdW-DF2": -0.18, "RPBE-D3": -0.08, "HSE06-D3": -0.2, "ωB97M-V": -0.3}], "agreement": {"margin": 0.05, "all methods": {"on_each_member's_sign": {"agree": 4, "disagree": 0}, "on_each_pair's_order": {"agree": 4, "disagree": 0, "too_close_to_tell": 2}}, "rev-vdW-DF2 against r²SCAN+rVV10": {"on_each_member's_sign": {"agree": 4, "disagree": 0}, "on_each_pair's_order": {"agree": 5, "disagree": 0, "too_close_to_tell": 1}, "mean_difference": 0.158, "mean_absolute_difference_as_percent_of_the_mean_size": 21.7, "mean_absolute_difference_in_changes_between_members_as_percent_of_their_mean_size": 11.7}, "RPBE-D3 against r²SCAN+rVV10": {"on_each_member's_sign": {"agree": 4, "disagree": 0}, "on_each_pair's_order": {"agree": 5, "disagree": 0, "too_close_to_tell": 1}, "mean_difference": 0.358, "mean_absolute_difference_as_percent_of_the_mean_size": 49.3, "mean_absolute_difference_in_changes_between_members_as_percent_of_their_mean_size": 31.1}, "HSE06-D3 against r²SCAN+rVV10": {"on_each_member's_sign": {"agree": 4, "disagree": 0}, "on_each_pair's_order": {"agree": 5, "disagree": 0, "too_close_to_tell": 1}, "mean_difference": 0.11, "mean_absolute_difference_as_percent_of_the_mean_size": 15.2, "mean_absolute_difference_in_changes_between_members_as_percent_of_their_mean_size": 6.9}, "ωB97M-V against r²SCAN+rVV10": {"on_each_member's_sign": {"agree": 4, "disagree": 0}, "on_each_pair's_order": {"agree": 4, "disagree": 0, "too_close_to_tell": 2}, "mean_difference": 0.115, "mean_absolute_difference_as_percent_of_the_mean_size": 15.9, "mean_absolute_difference_in_changes_between_members_as_percent_of_their_mean_size": 27.4}}}]}